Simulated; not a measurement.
{"formula": "TcSeS", "space_group": "F-43m", "property": "band gap", "method": {"name": "HSE06, without phonons or spin–orbit coupling, but for the values that name the coupling", "program": "dft", "known_error": "In our tests on 27 semiconductors to which it gave under 1 eV, HSE06 missed the measured gap by 0.2 eV on average."}, "notes": ["In our tests on 16 gaps under 4 eV, HSE06 with the coupling was 0.2 eV narrower than measured on average, and it can be 1 eV narrower in an ionic crystal."], "values": {"band_gap_eV": 0.62, "gap_type": "indirect", "valence_top_at": "Γ", "conduction_bottom_at": "X", "least_direct_gap_eV": 0.97, "least_direct_gap_at": "Γ", "band_gap_with_spin_orbit_eV": 0.55}, "structure": {"cell": {"a": 9.691}, "sites": [["Tc", "16e", 0.1016, 0.1016, 0.1016], ["Se", "16e", 0.3699, 0.3699, 0.3699], ["S", "16e", 0.8678, 0.8678, 0.8678]], "relaxed_in": "r²SCAN", "starting_structure": "a guess, made by putting other elements into another crystal's structure, and relaxing or resizing it with learned potentials"}, "ground_state": {"method": "r²SCAN", "program": "dft", "energy_above_hull_meV_per_atom": 0, "band_gap_eV": 0.25, "magnetic_order": "none"}, "notes_on_the_results": {"notes": ["The gap with spin–orbit coupling is HSE06's, less the 0.07 eV that the coupling takes from the gap in r²SCAN on this structure."]}, "run_times": {"this_property": ["HSE06 single point, 2 runs (12 atoms, 4×4×4 k-mesh): 31 to 46 s each on 16 vCPUs (Intel Xeon).", "HSE06 single point with band energies (12 atoms, 4×4×4 k-mesh, bands at 2 k-points): 74 s on 16 vCPUs (Intel Xeon).", "r²SCAN+SOC single point with band energies (12 atoms, 4×4×4 k-mesh, with a search for the band edges over many further k-points): 36 s on 16 vCPUs (Intel Xeon).", "Together these used 50 vCPU-minutes.", "Of these, the runs added for a study of the band edges with spin–orbit coupling (methods run: r²SCAN+SOC) used 9.6 vCPU-minutes.", "A calculation may also rest on runs that weren't added for it."]}}